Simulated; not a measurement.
{"formula": "LiLuP2S6", "space_group": "C2/c", "property": "band gap", "method": {"name": "HSE06, without phonons or spin–orbit coupling, but for the values that name the coupling", "program": "dft", "known_error": "In our tests on 150 semiconductors to which it gave 1 to 4 eV, HSE06 missed the measured gap by 0.3 eV on average, and was up to about 1 eV too narrow in ionic ones."}, "notes": ["HSE06's band edges were sought on its k-mesh, at points where the ground state's bands lie at or near their edges, and where its own levels pointed to a narrower gap. So a place that symmetry doesn't fix is usually taken from those bands, and is only rough.", "Coordinates of k are in the reciprocal axes of the conventional cell."], "values": {"band_gap_eV": 3.79, "gap_type": "indirect", "valence_top_at": "zone-boundary point k = (0.5, 0.5, 0)", "conduction_bottom_at": "near k = (0.06, 1, −0.49)", "least_direct_gap_eV": 4.02, "least_direct_gap_at": "near k = (0.1, 1, −0.46)", "band_gap_with_spin_orbit_eV": 3.79}, "structure": {"cell": {"a": 7.022, "b": 10.938, "c": 11.721, "beta": 94.63}, "sites": [["Li", "4e", 0, 0.1431, 0.25], ["Lu", "4e", 0, 0.505, 0.25], ["P", "8f", 0.1459, 0.1733, 0.7191], ["S", "8f", 0.1621, 0.3268, 0.6231], ["S", "8f", 0.1683, 0.0202, 0.6232], ["S", "8f", 0.1711, 0.3265, 0.1372]], "relaxed_in": "r²SCAN+rVV10", "starting_structure": "a guess, made by putting other elements into another crystal's structure, and relaxing or resizing it with learned potentials"}, "ground_state": {"method": "r²SCAN+rVV10", "program": "dft", "energy_above_hull_meV_per_atom": 0, "band_gap_eV": 3.14, "magnetic_order": "none"}, "notes_on_the_results": {"notes": ["Spin–orbit coupling doesn't change the gap in r²SCAN on this structure, and so is taken not to change HSE06's."]}, "run_times": {"this_property": ["HSE06 single point with band energies (20 atoms, 18 k-points, bands at 9 k-points): 43 s on 16 vCPUs (Intel Xeon).", "r²SCAN single point (20 atoms, 24 k-points): 13 s on 4 vCPUs (Intel Xeon).", "r²SCAN single point (20 atoms, 108 k-points): 7 s on 16 vCPUs (AMD EPYC).", "r²SCAN single point with band energies, 3 runs (20 atoms, 24 k-points): from 9 s (bands at 55 k-points) to 22 s (bands at 47 k-points) on 16 vCPUs, summing to 47 s.", "r²SCAN single point with band energies, 2 runs (20 atoms, 24 k-points): 13 s (bands at 5 k-points) and 17 s (bands at 10 k-points) on 4 vCPUs (Intel Xeon).", "r²SCAN+SOC single point with band energies (20 atoms, 24 k-points, with a search for the band edges over many further k-points): 28 s on 16 vCPUs (Intel Xeon).", "Together these used 36 vCPU-minutes.", "Of these, the runs added for a study of the band edges with spin–orbit coupling (methods run: r²SCAN, r²SCAN+SOC) used 25 vCPU-minutes.", "A calculation may also rest on runs that weren't added for it."]}}